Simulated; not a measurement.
{"series": "Substitutional Ir at the basal ⟨a⟩ edge dislocation in hcp elements", "what_changes": "the host", "about": "These values are gathered from the members' own records, and the series may have further members that aren't given here. A pair of members is compared in the methods that have both. The methods disagree on it if two put it in opposite orders, each by more than any stated margin, and it's otherwise too close to tell if one is within that margin. Signs are counted likewise. A percentage is null where the mean size is within the margin. Agreement between methods doesn't show that they're right.", "quantities": [{"quantity": "the binding energy at the best place found, in eV (positive for attraction)", "methods_and_checks": ["Plane-wave PAW DFT, on periodic arrays of dislocations 1 to 4 nm apart. PBEsol relaxed the structures, or RPBE those of Fe, Co and Ni, and the other methods are single points. This kind of calculation narrowly missed its check against measurements. r²SCAN gave 9 of 13 bindings within a factor of 1.5 (median error 18%), while H in Al, N in Fe, O in Ta and Ag in Al were 36 to 70% too weak. Differences between like cases had 13 of 16 signs right, but a median error of 53%, where 50% was allowed. That covers only the hosts Al, Fe, Ni, Cu, Ag, Ta and W."], "members": [{"member": "Co", "note": "Its record lists doubts.", "RPBE": 0.2, "r²SCAN": 0.15}, {"member": "Ru", "PBEsol": 0.06, "r²SCAN": 0.07, "RPBE": 0.06}], "agreement": {"margin": 0.03, "r²SCAN against RPBE": {"on_each_member's_sign": {"agree": 2, "disagree": 0}, "on_each_pair's_order": {"agree": 1, "disagree": 0}, "mean_difference": -0.02, "mean_absolute_difference_as_percent_of_the_mean_size": 23.1, "mean_absolute_difference_in_changes_between_members_as_percent_of_their_mean_size": 42.9}}}]}